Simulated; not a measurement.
{"reaction": "Si(CH3)3(N(CH3)2) + SiF(OSiH3)3 → SiF(CH3)3 + Si(OSiH3)3(N(CH3)2)", "site": "SiF(OSiH3)3 stands for a fluoride. The surface is silica.", "what": "Exchange. It breaks Si–N and Si–F, and makes Si–F and Si–N.", "about": "In area-selective deposition, unwanted growth often starts at a few sites or flaws of the surface that should stay bare. This is one first reaction at such a site, of a precursor, a fragment of one, an inhibitor, a co-reactant or a by-product. The second reactant is a small molecule that stands for one site of a surface, and its other groups only cap the bonds that would go on into the solid. It's free in the gas, so it lacks the solid's stiffness, crowding and neighbouring sites, and a cap that bends round and binds can set a value or a trend. Each molecule is taken as a monomer, though some dimerise, as many of Al's do. The entropies and rates are those of two free molecules, so they don't give a chance of sticking to a surface. The reaction was listed by rule, so the same pair may react faster in another way, and its molecules may never have been made. A complex may be held by a cap, and needn't be the lowest. Formulas show which atoms were joined at the start, and no multiple bonds.", "method": {"program": "PySCF 2.15.1, in Gaussian basis sets with density fitting. Elements beyond Kr have scalar-relativistic core potentials, and lighter ones no relativity.", "search": "The learned potential OrbMol-v2 searched each molecule's shapes, conformers and spins. It sought the path from random guesses with the bonds half made, and by drawing the free molecules together, and followed each saddle down on both sides. Isomers of one complex are taken to interconvert freely.", "structures": "The lowest few forms of each molecule and the lowest path's saddles were relaxed in ωB97X-D3(BJ), in def2-TZVP with def2-SVP on C and H. So were that path's intermediates, and the reactants' complex and the deepest one where the potential binds them by over 34 kJ/mol, in one whole spin. That functional also gave the harmonic vibrations (by finite differences), the dipoles, the Mayer bond orders and the Hirshfeld charges, whose free atoms are spherical, spin-restricted Hartree–Fock ones.", "energies": "Single points on those structures in def2-TZVPD, with no counterpoise correction. ωB97M-V is the main method, and each molecule has the spin that is lowest in it. Open shells are unrestricted, and so is a singlet saddle, pair's complex or molecule with a partly filled d shell, where ωB97X-D3(BJ) finds that lower. Those states were tested for stability only in that functional, from which the others start. The d⁰ molecules of Cr, Ru and Os were tested too, unless a doubt says otherwise, but are taken as open shells only where all four functionals prefer that by 8 kJ/mol or more, since exact exchange favours it. Other singlet molecules are restricted and untested. r²SCAN has no exact exchange, and usually puts barriers too low. Spin–orbit coupling is left out, but for the levels of free O, OH and halogen atoms, which are from separate first-order PBE0 runs in our DFT code.", "thermal_terms": "Ideal gases at 1 bar, of rigid rotors with unscaled harmonic vibrations, each in one conformer. The entropy of modes under about 100 cm⁻¹ is damped by Grimme's formula. All the methods share these terms.", "rates": "Transition-state theory from the free reactants over each saddle, with Eckart's tunnelling. That is in series with their meeting, as hard spheres 5 Å across, and with the products' parting, by detailed balance with such a meeting (or for a single product, with its falling apart at kT/h). They're forward rates, in the limit of high pressure, with any complex in a steady state. An error of 10 kJ/mol changes one eightfold at 300 °C. The shared entropies' error can be tenfold too, and isn't in the spread."}, "known_errors": ["Against measurements on small molecules, ωB97M-V missed three of our five marks. Its reaction enthalpies are off by 7 kJ/mol on average (8%) in 27 cases with no transition metal, which passed, and by 20 (24%) in 14 with one, which missed. Its 16 rates of abstraction are off threefold on average, which passed. Its 12 other rates are off twentyfold, and their changes between like cases by 106%, which missed. The worst are its only two of transition metals: Ti(NMe2)4 with NH3 is ten million times too slow, for no known reason, and Fe(CO)4 with H2, which changes spin, 20,000 times too fast. Its 20 activation energies are off by 7 kJ/mol (42%), which missed. In that order CCSD(T), which lacks that Ti case, is off by 6%, 16%, elevenfold, eightfold and 21%. Four more cases have no calculated rate. Nearly all the rates are of silanes and germanes, and none is of Mo, W, Ru, Rh or Ir, nor of an exchange between centres, a silylation, an addition to an oxo or a transfer of O.", "In 47 random cases with a rate, most of them small, a separate search from other random starts gave one over ten times higher in 1 (2%), by 300,000 times, and over ten times lower in 2.", "DFT refines only the potential's lowest saddle for a stage, unless that fails. ", "No site's model was checked against a measurement on a surface. So a small difference between two sites may be chance."], "molecules": {"Si(CH3)3(N(CH3)2)": {"spin": "singlet", "reacting_bonds": ["Si–N 1.74 Å, order 1.07"], "charges_e": ["Si +0.41"], "dipole_D": 0.31, "symmetry_number": 1}, "SiF(OSiH3)3": {"spin": "singlet", "reacting_bonds": ["Si–F 1.58 Å, order 1.22"], "charges_e": ["Si +0.63"], "dipole_D": 2.32, "symmetry_number": 3}, "SiF(CH3)3": {"spin": "singlet", "reacting_bonds": ["Si–F 1.62 Å, order 1.07"], "charges_e": ["Si +0.45"], "dipole_D": 1.9, "symmetry_number": 3}, "Si(OSiH3)3(N(CH3)2)": {"spin": "singlet", "reacting_bonds": ["Si–N 1.69 Å, order 1.21"], "charges_e": ["Si +0.57"], "dipole_D": 1.27, "symmetry_number": 1}}, "reaction_enthalpy_at_298_K_kJ_mol": {"ωB97M-V": -19.0, "PW6B95-D3(BJ)": -18.8, "PBE0-D3(BJ)": -18.8, "r²SCAN-D4": -19.3, "range": "0.5 kJ/mol, 3% of their mean size", "signs": "agree"}, "of_which_zero_point_kJ_mol": -0.2, "reaction_entropy_at_298_K_J_mol_K": -0.4, "ωB97M-V_reaction_free_energy_at_1_bar_kJ_mol": {"100 °C": -18.8, "200 °C": -18.7, "300 °C": -18.6, "400 °C": -18.5}, "paths": [{"whole_spin": "singlet", "tries": 224, "path": "The lowest found. A lower one may exist.", "stages": [{"saddle_between": "the reactants' complex and the products' complex, by descents on the potential, whose saddle is like this one", "imaginary_mode_cm-1": "106i", "enthalpy_over_the_free_reactants_at_298_K_kJ_mol": {"ωB97M-V": 64.8, "PW6B95-D3(BJ)": 65.7, "PBE0-D3(BJ)": 75.6, "r²SCAN-D4": 73.2, "range": "10.8 kJ/mol, 15% of their mean size", "signs": "agree"}, "of_which_zero_point_kJ_mol": 13.0, "entropy_at_298_K_J_mol_K": -248.9, "parting": ["Si–N 2.06 Å, order 0.58", "Si–F 2.21 Å, order 0.24"], "forming": ["Si–F 1.82 Å, order 0.61", "Si–N 1.81 Å, order 0.87"], "charge_on_the_first_reactants_atoms_e": 0.17, "structure_Å": "C 0.00 0.00 0.00; H -0.80 -0.65 -0.37; H -0.44 0.85 0.53; H 0.58 0.38 -0.85; N 0.90 -0.75 0.92; C 0.17 -1.08 2.17; H -0.83 -1.48 1.93; H 0.06 -0.19 2.79; H 0.72 -1.84 2.73; Si 2.59 0.35 1.32; C 3.17 -0.40 2.94; H 3.03 -1.49 2.98; H 2.67 0.05 3.81; H 4.25 -0.22 3.04; C 1.51 1.86 1.82; H 0.59 1.69 2.39; H 1.27 2.49 0.96; H 2.17 2.46 2.46; C 3.89 1.39 0.43; H 4.10 2.32 0.98; H 4.83 0.84 0.29; H 3.53 1.68 -0.57; F 3.16 -1.01 0.26; Si 1.37 -2.29 0.09; O 2.29 -3.30 0.98; Si 3.88 -3.74 0.95; H 4.68 -2.93 1.90; H 3.93 -5.16 1.37; H 4.43 -3.61 -0.42; O -0.08 -3.07 0.09; Si -0.47 -4.59 0.56; H -0.37 -4.72 2.04; H -1.88 -4.84 0.15; H 0.41 -5.60 -0.07; O 1.69 -2.13 -1.49; Si 2.73 -1.34 -2.49; H 2.33 -1.71 -3.87; H 2.56 0.13 -2.33; H 4.14 -1.72 -2.26"}]}], "rates": {"°C": [100, 200, 300, 400], "log10_rate_constant_cm3_per_molecule_and_s": {"ωB97M-V": [-28.4, -26.2, -24.7, -23.6], "PW6B95-D3(BJ)": [-28.5, -26.3, -24.8, -23.7], "PBE0-D3(BJ)": [-29.9, -27.4, -25.7, -24.4], "r²SCAN-D4": [-29.6, -27.1, -25.5, -24.3], "range": [1.5, 1.2, 1.0, 0.8]}, "ωB97M-V_log10_chance_per_collision": [-18.8, -16.7, -15.2, -14.1], "ωB97M-V_limited_at_300_°C_by": "a saddle", "ωB97M-V_tunnelling_factor_at_the_highest_saddle": [1.0, 1.0, 1.0, 1.0]}, "run_times": ["search over shapes, conformers and spins, with the learned potential OrbMol-v2, 3 runs (14 to 22 atoms): 20 to 74 s each on 4 vCPUs (AMD EPYC, Intel Xeon).", "ωB97X-D3(BJ) relaxations and vibrations, and single points in four functionals, in PySCF, 2 runs (14 to 22 atoms): 220 to 660 s each on 8 vCPUs (AMD EPYC, Intel Xeon).", "ωB97X-D3(BJ) relaxations and vibrations, and single points in four functionals, in PySCF, 2 runs (17 to 25 atoms): 857 to 3,563 s each on 16 vCPUs (AMD EPYC).", "search over shapes, conformers and spins, with the learned potential OrbMol-v2 (25 atoms): 79 s on 16 vCPUs (Intel Xeon).", "search for a reaction's path, with the learned potential OrbMol-v2, 2 runs (39 atoms): 1,361 to 2,524 s each on 16 vCPUs (AMD EPYC, Intel Xeon).", "ωB97X-D3(BJ) saddle search and vibrations, and single points in four functionals, in PySCF (39 atoms): 6,594 s on 32 vCPUs (AMD EPYC)."]}